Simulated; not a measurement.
{"formula": "FrMgInF6", "space_group": "Imma", "property": "effective masses", "method": {"name": "r²SCAN without spin–orbit coupling or phonons, as the bare bands' conductivity masses, averaged over each edge's carriers at 300 K", "program": "The DFT code and BoltzTraP2 26.3.1"}, "notes": ["A carrier's mass is the harmonic mean over directions.", "The distance to the next band is the least at one k-point, among the states within 0.1 eV of the edge.", "Coordinates of k are in the reciprocal axes of the conventional cell.", "The remaining notes are on the crystal's structure and ground state.", "Nearly all the compounds of Fr from which the hull is built are copies of like elements' compounds, so a missing competing phase is likelier than usual.", "The gap of a halide in r²SCAN is typically 25 to 35% too narrow, by our tests."], "caution": "Some of these results are doubtful; see the notes after them.", "structure": {"cell": {"a": 7.433, "b": 7.732, "c": 10.634}, "sites": [["Fr", "4e", 0, 0.25, 0.5987], ["Mg", "4c", 0.25, 0.25, 0.25], ["In", "4a", 0, 0, 0], ["F", "4e", 0, 0.25, 0.3006], ["F", "4e", 0, 0.25, 0.9183], ["F", "16j", 0.204, 0.0661, 0.1214]], "relaxed_in": "r²SCAN", "starting_structure": "a guess, made by putting other elements into another crystal's structure, with its cell estimated from like compounds, by learned potentials and a fit to DFT's volumes"}, "values": {"electron_mass_mₑ": 0.57, "electron_masses_by_direction_mₑ": {"along b": 0.54, "along a": 0.57, "along c": 0.61}, "electron_density_of_states_mass_mₑ": 0.56, "effective_density_of_conduction_states_at_300_K_per_cm3": 1.1e+19, "conduction_bottom_at": "Γ", "distance_to_the_next_conduction_band_eV": 2.53, "hole_mass_mₑ": 11, "hole_masses_by_direction_mₑ": {"along a": 5.3, "along c": 24, "along b": 26}, "hole_density_of_states_mass_mₑ": 13, "effective_density_of_valence_states_at_300_K_per_cm3": 1.2e+21, "valence_top_at": "near k = (0.58, 0, 0)", "distance_to_the_next_valence_band_eV": 0.0}, "ground_state": {"method": "r²SCAN", "program": "dft", "energy_above_hull_meV_per_atom": 0, "magnetic_order": "none"}, "notes_on_the_results": {"on_the_method": {"known_error": "We have no test on bands as narrow as its holes', whose masses depend strongly on the functional, and whose real carriers often hop as small polarons, while in our tests the electrons' masses of 12 semiconductors were 8% off HSE06's."}}, "run_times": {"this_property": ["r²SCAN single point with band energies, 5 runs (18 atoms, 3×3×3 k-mesh): from 12 s (bands at 38 k-points) to 59 s (bands at 320 k-points) on 16 vCPUs (Intel Xeon), summing to 3.2 min.", "r²SCAN single point with band energies (18 atoms, 3×3×3 k-mesh, bands at 1 k-point): 22 s on 4 vCPUs (Intel Xeon).", "BoltzTraP2, band interpolation and Boltzmann transport (18 atoms, 6 bands, 412 irreducible k-points): 4 s on 4 vCPUs (AMD EPYC).", "Together these used 53 vCPU-minutes."]}}